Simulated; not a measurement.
{"formula": "SrBi3CuS6", "space_group": "Pmc2_1", "property": "Bader charges", "method": {"name": "r²SCAN, with Bader's analysis of the density", "program": "our DFT code", "known_error": "In our tests on over 100 crystals, our DFT code's and VASP's mean charges of an element differed by 0.01 e in the median, and by about 0.3 e at most, in perchlorates, where our DFT code's match a calculation with all the electrons."}, "notes": ["Sites are numbered by element in the order of the structure's list, and are given only where an element's atoms differ by 0.05 e or more.", "A Bader charge is not an oxidation state: in a salt it's usually smaller, and in an alloy it also counts how the atoms share the space.", "Our own script averages the atoms' charges, and gives any maximum of the density on a bond between two like atoms of a non-metal or metalloid to those atoms.", "The values leave out spin–orbit coupling.", "The remaining notes are on the crystal's structure and ground state.", "The ground state's two gaps alone don't show whether spin–orbit coupling has inverted the bands.", "r²SCAN puts Cu's and Ag's filled d levels too high, so such a compound's gap is typically 0.6 to 1.1 eV too narrow, and can close.", "With spin–orbit coupling a gap in r²SCAN is usually too narrow, unless the bands are inverted, so it needn't be nearer the real one than the gap without."], "structure": {"cell": {"a": 4.016, "b": 11.135, "c": 11.792}, "sites": [["Sr", "2a", 0, 0.2476, 0], ["Bi", "2a", 0, 0.0758, 0.2981], ["Bi", "2b", 0.5, 0.2147, 0.6665], ["Bi", "2b", 0.5, 0.4356, 0.3346], ["Cu", "2a", 0, 0.4626, 0.5873], ["S", "2a", 0, 0.0534, 0.6059], ["S", "2a", 0, 0.3112, 0.4352], ["S", "2a", 0, 0.3741, 0.7634], ["S", "2b", 0.5, 0.1068, 0.8624], ["S", "2b", 0.5, 0.2014, 0.1964], ["S", "2b", 0.5, 0.4474, 0.031]], "relaxed_in": "r²SCAN", "starting_structure": "a guess, made by putting other elements into another crystal's structure, and relaxing or resizing it with learned potentials"}, "values": {"mean_charges_e": {"Sr": 1.54, "Bi": 1.36, "Cu": 0.47, "S": -1.02}, "charges_of_unlike_sites_e": {"S1": -0.92, "S2": -0.94, "S3": -1.06, "S4": -1.07, "S5": -1.05, "S6": -1.07}, "mean_basin_volumes_Å3": {"Sr": 18.5, "Bi": 22.7, "Cu": 14.1, "S": 27.1}}, "ground_state": {"method": "r²SCAN", "program": "our DFT code", "energy_above_hull_meV_per_atom": 2, "magnetic_order": "none"}, "run_times": {"this_property": ["Our DFT code, r²SCAN single point with Bader charges (22 atoms, 84 k-points): 31 s on 16 vCPUs (AMD EPYC)."]}}